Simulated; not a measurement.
{"material": "Pmn2₁ AgCu₂PS₄(010) on P2/c GdTaO₄(11-1)", "family": "junctions of semiconductors and insulators", "design": {"substrate": "GdTaO4", "film": "AgCu2PS4", "fit": 1}, "method": "One abrupt interface between two stoichiometric slabs in vacuum, at 0 K, with the film strained to the substrate. Indices are on the axes of each space group's standard setting. Each crystal was relaxed beforehand in r²SCAN+rVV10 in VASP. The learned potential PET-MAD ranked its faces and endings, and with D3 chose the arrangement, and but for magnetic metals and some other magnets set the film's thinning and inner displacements and each slab's far face, which DFT holds as they are. r²SCAN+rVV10 in our DFT code (PAW, 480 eV, dipole correction) relaxed up to 6 Å on each side of the interface, and the same atoms of each slab alone, for up to three pairs of endings. The values are those of the pair with the highest work of separation less the cost of its two cuts, which is the potential's less what the bare slabs gain in DFT. Band edges are those of the unstrained bulk crystals in HSE06, plus any spin–orbit shift from r²SCAN in VASP, lined up by the atoms' potentials in each slab's middle, and followed to the interface along any field there.", "check_against_measurements": {"summary": "The valence offsets were compared with published measurements on 103 pairs, whatever face was measured, and the conduction offsets on 40, many of them derived from measured gaps. They were 0.91 and 0.93 eV off (root mean square). Half of the valence offsets were within 0.38 eV, but 19 missed by over 1 eV, and the worst by 3.9 eV. Sorted afterwards, those with a face that is said to be made neutral by a partly filled plane, or with a warning of a field, did no better than predicting no change, and those with a gap of over 6 eV were about 1.2 eV off. The work and the dipole are unchecked. About a fifth of the library was added after this comparison: most of its magnets, ordered alloys and semimetals, every crystal of over 24 atoms, and those with Pr, Nd or a noble gas.", "properties": {"valence offset": {"bar": "missed, with a mean error in a change of 0.92 eV, against a bar of 0.35 and 1.76 for predicting no change", "least_change_taken_as_resolved": "0.95 eV"}, "conduction offset": {"bar": "missed, with a mean error in a change of 0.70 eV, against a bar of 0.35 and 1.42 for predicting no change", "least_change_taken_as_resolved": "0.95 eV"}}}, "known_limit": "Where our DFT code holds a lanthanide's 4f shell in the core, it uses pslibrary's PAW files with an added f projector. That projector was set by agreement with VASP, so a repeat in VASP isn't wholly independent.", "warnings": ["The 4f electrons of Gd are held in the core, as for a trivalent atom, by pslibrary's PAW files with an added f projector that was set by agreement with VASP.", "Nothing tests how far the two crystals would react in time, or whether this interface could be grown. Other faces, endings or oxygen contents can give very different values."], "substrate": {"formula": "GdTaO4", "space_group": "P2/c", "lattice_lengths_A": [5.141, 5.462, 5.326], "face": "(11-1)", "cells_in_the_ending": 1, "outer_planes_before_relaxing": "O₃, Gd₂TaO at 1.0 Å, TaO at 1.3 Å, O₃ at 2.0 Å", "on_the_relaxed_bare_face": "each element's outermost atom lies at a depth of 0.0 Å for O, 1.1 Å for Ta and 1.1 Å for Gd", "hse06_gap_eV": 5.6, "r2scan_rvv10_gap_without_spin_orbit_coupling_eV": 4.54, "spin_orbit_coupling_included": true, "bare_ionisation_energy_eV": 8.11, "bare_electron_affinity_eV": 2.51}, "film": {"formula": "AgCu2PS4", "space_group": "Pmn2_1", "lattice_lengths_A": [7.581, 6.244, 6.148], "face": "(010)", "cells_in_the_ending": 1, "outer_planes_before_relaxing": "Cu₂S₂, PS at 0.8 Å, AgS at 1.2 Å, AgS at 3.0 Å", "on_the_relaxed_bare_face": "each element's outermost atom lies at a depth of 0.0 Å for S, 0.8 Å for Cu, 0.9 Å for P and 1.2 Å for Ag", "note": "The lattice lengths are the unstrained crystal's, and the bare levels the strained film's.", "hse06_gap_eV": 2.49, "r2scan_rvv10_gap_without_spin_orbit_coupling_eV": 1.58, "spin_orbit_coupling_included": true, "bare_ionisation_energy_eV": 5.94, "bare_electron_affinity_eV": 3.45}, "fit": "2 cells of AgCu₂PS₄(010) on 2 of GdTaO₄(11-1), with [100] along [011], in 93.5 Å² and 240 atoms; the film is strained by +4.4% and −4.0% in the plane and +0.1% along its normal", "values": {"valence_offset_eV": 2.57, "conduction_offset_eV": -0.54, "work_of_separation_J_per_m2": 0.57, "shortest_distance_across_A": 2.1, "interface_dipole_eV": 0.4, "alignment": "straddling (type I), with the lower conduction edge in AgCu₂PS₄ and the higher valence edge in AgCu₂PS₄"}, "standard_errors": {}, "definitions": {"valence_offset_eV": "The film's valence edge less the substrate's.", "conduction_offset_eV": "The film's conduction edge less the substrate's.", "work_of_separation_J_per_m2": "The energy to part the interface into two relaxed slabs, with the film still strained.", "shortest_distance_across_A": "The shortest distance between an atom of the substrate and one of the film.", "interface_dipole_eV": "How far joining raises the film's levels against the substrate's, from where a common vacuum level puts them."}, "search": ["the learned potential PET-MAD, with D3's dispersion, relaxed 32 placings, and has a work of separation of 0.60 J/m² for this one", "GdTaO₄ ends, before relaxing and in one cell of its face, in O₃, Gd₂TaO at 1.0 Å, TaO at 1.3 Å, O₃ at 2.0 Å", "AgCu₂PS₄ ends, before relaxing and in one cell of its face, in Cu₂S₂, PS at 0.8 Å, AgS at 1.2 Å, AgS at 3.0 Å", "the potential has no spin, and was given Y in place of Gd"], "other_endings": [], "bonding": "shortest distance across 2.10 Å (Cu–O, the film's atom first); contacts within 1.17 times their covalent radii and 0.7 Å of both atoms' shortest: Cu–O 3.2 per nm² at 2.10–2.19 Å, S–Gd 4.3 per nm² at 2.90–2.98 Å", "structure": {"cell_A": [[-3.618, 6.716, 0.0], [-10.3, -6.716, 0.0], [0.0, 0.0, 50.4]], "symbols": "O O O O Ta Gd Gd Ta O O O O O O O O Ta Gd Gd Ta O O O O O O O O Ta Gd Gd Ta O O O O O O O O Ta Gd Gd Ta O O O O O O O O Ta Gd Gd Ta O O O O O O O O Ta Gd Gd Ta O O O O O O O O Ta Gd Gd Ta O O O O O O O O Ta Gd Gd Ta O O O O O O O O Ta Gd Gd Ta O O O O O O O O Ta Gd Gd Ta O O O O O O O O Ta Gd Gd Ta O O O O O O O O Ta Gd Gd Ta O O O O S S Cu Cu S P Ag S S Ag P S Cu Cu S S S S Cu Cu S P Ag S S Ag P S Cu Cu S S S S Cu Cu S P Ag S S Ag P S Cu Cu S S S S Cu Cu S P Ag S S Ag P S Cu Cu S S S S Cu Cu S P Ag S S Ag P S Cu Cu S S S S Cu Cu S P Ag S S Ag P S Cu Cu S S", "substrate_atoms": 144, "positions_from_the_learned_potential_A": [[-4.27, 3.65, 6.93], [-10.68, -2.7, 7.37], [-12.19, -0.29, 7.25], [-2.4, 0.16, 7.68], [-8.91, -3.73, 8.07], [-7.26, -0.68, 8.07], [-2.13, 2.5, 8.15], [-10.8, -0.97, 8.19], [-10.32, -5.12, 8.05], [-4.23, 2.03, 9.01], [-8.96, -2.15, 9.12], [-12.6, -2.12, 9.15], [-10.91, -0.54, 10.14], [-7.31, -0.35, 10.32], [-1.83, 2.01, 10.36], [-9.42, -4.22, 11.0], [-12.61, -1.61, 11.05], [-3.96, 1.57, 11.19], [-9.13, -1.89, 11.33], [-10.77, -5.43, 11.41], [-3.67, 3.91, 11.48], [-11.23, -2.35, 12.08], [-5.74, 0.07, 12.14], [-2.19, 0.2, 12.31], [-10.89, -4.96, 13.33], [-4.0, 1.88, 13.51], [-8.81, -2.41, 13.57], [-2.74, 4.76, 14.2], [-2.3, 0.69, 14.23], [-10.93, -2.85, 14.36], [-5.78, 0.37, 14.46], [-4.11, 3.54, 14.59], [-10.62, -0.53, 14.62], [-7.89, -0.08, 15.26], [-2.4, 2.35, 15.31], [-9.15, -4.24, 15.49], [-4.21, 4.03, 16.51], [-10.96, -2.56, 16.69], [-12.43, -0.14, 16.74], [-2.74, 0.32, 17.38], [-9.26, -3.75, 17.41], [-7.59, -0.58, 17.54], [-2.44, 2.64, 17.64], [-11.07, -0.9, 17.77], [-10.62, -4.97, 17.8], [-4.55, 2.2, 18.44], [-9.36, -2.1, 18.49], [-12.77, -1.97, 18.67], [-11.17, -0.41, 19.69], [-7.61, -0.28, 19.85], [-2.12, 2.15, 19.92], [-9.69, -4.14, 20.55], [-12.89, -1.49, 20.59], [-4.24, 1.67, 20.62], [-9.42, -1.79, 20.78], [-0.77, 1.38, 20.96], [-3.96, 4.02, 21.0], [-11.54, -2.24, 21.64], [-6.05, 0.15, 21.7], [-2.44, 0.3, 21.84], [-11.11, -4.85, 22.91], [-4.23, 1.96, 22.82], [-9.15, -2.25, 22.96], [-3.03, 4.87, 23.95], [-2.58, 0.76, 23.77], [-11.19, -2.7, 23.89], [-6.13, 0.46, 23.98], [-4.44, 3.53, 23.85], [-10.97, -0.4, 24.2], [-1.24, 0.0, 24.81], [-2.74, 2.41, 24.78], [-9.04, -3.85, 25.03], [-7.61, -3.06, 6.93], [-7.34, 4.02, 7.37], [-5.23, -0.29, 7.25], [-9.36, 0.16, 7.68], [-5.57, 2.98, 8.07], [-3.92, 6.04, 8.07], [-9.09, 2.5, 8.15], [-3.84, -0.97, 8.19], [-6.98, 1.6, 8.05], [-7.57, -4.68, 9.01], [-5.62, 4.57, 9.12], [-5.64, -2.12, 9.15], [-3.95, -0.54, 10.14], [-3.97, 6.36, 10.32], [-8.79, 2.01, 10.36], [-6.08, 2.49, 11.0], [-5.65, -1.61, 11.05], [-10.92, 1.57, 11.19], [-5.79, 4.82, 11.33], [-7.43, 1.28, 11.41], [-7.01, -2.8, 11.48], [-4.28, -2.35, 12.08], [-12.7, 0.07, 12.14], [-9.15, 0.2, 12.31], [-7.55, 1.76, 13.33], [-10.96, 1.88, 13.51], [-5.47, 4.31, 13.57], [-6.08, -1.96, 14.2], [-9.26, 0.69, 14.23], [-7.59, 3.86, 14.36], [-12.74, 0.37, 14.46], [-7.45, -3.17, 14.59], [-3.66, -0.53, 14.62], [-0.93, -0.08, 15.26], [-9.36, 2.35, 15.31], [-5.81, 2.47, 15.49], [-7.55, -2.68, 16.51], [-4.0, -2.56, 16.69], [-5.47, -0.14, 16.74], [-9.7, 0.32, 17.38], [-5.92, 2.96, 17.41], [-4.25, 6.14, 17.54], [-9.4, 2.64, 17.64], [-4.11, -0.9, 17.77], [-7.28, 1.74, 17.8], [-7.89, -4.52, 18.44], [-6.02, 4.62, 18.49], [-5.81, -1.97, 18.67], [-4.21, -0.41, 19.69], [-0.66, -0.27, 19.84], [-9.09, 2.16, 19.91], [-6.35, 2.59, 20.55], [-5.93, -1.49, 20.59], [-11.19, 1.67, 20.64], [-6.07, 4.94, 20.78], [-7.72, 1.39, 20.93], [-7.28, -2.69, 21.03], [-4.56, -2.22, 21.64], [-13.03, 0.13, 21.69], [-9.42, 0.3, 21.8], [-7.8, 1.89, 22.85], [-7.69, -4.8, 22.85], [-5.76, 4.52, 22.97], [-6.35, -1.87, 23.99], [-9.53, 0.74, 23.75], [-4.22, -2.74, 23.89], [-13.05, 0.44, 23.97], [-7.78, -3.18, 23.85], [-4.0, -0.38, 24.26], [-8.18, -0.03, 24.69], [-9.71, 2.4, 24.73], [-5.83, 2.74, 24.82], [-8.55, -1.35, 43.42], [-6.78, -4.19, 43.47], [-10.34, -2.44, 42.62], [-11.98, 1.21, 42.64], [-10.41, -4.62, 42.92], [-7.01, -2.37, 42.54], [-3.67, 4.24, 42.23], [-11.91, -0.95, 42.03], [-7.43, -2.62, 40.48], [-9.51, -4.1, 40.46], [-11.39, -0.68, 40.04], [-9.66, 0.46, 39.84], [-2.65, 2.65, 39.32], [-4.61, 6.03, 39.28], [-11.21, -2.57, 39.17], [-12.88, 0.39, 39.11], [-8.47, -1.3, 37.16], [-6.84, -4.22, 37.11], [-10.5, -2.37, 37.02], [-12.2, 0.99, 37.0], [-10.39, -4.56, 36.38], [-6.97, -2.34, 36.2], [-3.56, 4.33, 36.0], [-11.82, -0.93, 35.85], [-7.43, -2.61, 34.2], [-9.48, -4.07, 34.04], [-11.35, -0.67, 33.84], [-9.62, 0.48, 33.66], [-2.66, 2.67, 33.04], [-4.58, 6.03, 33.03], [-11.22, -2.54, 32.93], [-12.86, 0.38, 32.88], [-8.47, -1.34, 30.92], [-6.79, -4.25, 30.84], [-10.47, -2.39, 30.79], [-12.17, 1.0, 30.76], [-10.39, -4.56, 30.16], [-6.97, -2.37, 29.96], [-3.54, 4.24, 29.66], [-11.83, -0.96, 29.7], [-7.46, -2.57, 27.93], [-9.38, -4.15, 27.83], [-11.41, -0.71, 27.69], [-9.75, 0.51, 27.46], [-2.63, 2.82, 26.89], [-1.13, -0.7, 26.75], [-11.13, -2.54, 26.81], [-12.97, 0.28, 26.85], [-3.4, 2.01, 43.42], [-1.63, -0.83, 43.47], [-5.19, 0.92, 42.62], [-6.83, 4.56, 42.64], [-5.26, -1.26, 42.92], [-1.86, 0.98, 42.54], [-8.82, 0.88, 42.23], [-6.76, 2.41, 42.03], [-2.28, 0.74, 40.48], [-4.36, -0.74, 40.46], [-6.24, 2.68, 40.04], [-4.51, 3.81, 39.84], [-7.8, -0.71, 39.32], [-9.76, 2.67, 39.28], [-6.06, 0.79, 39.17], [-7.74, 3.75, 39.11], [-3.32, 2.06, 37.16], [-1.69, -0.86, 37.11], [-5.35, 0.99, 37.02], [-7.05, 4.35, 37.0], [-5.24, -1.2, 36.38], [-1.82, 1.02, 36.2], [-8.71, 0.97, 36.0], [-6.67, 2.43, 35.85], [-2.28, 0.75, 34.2], [-4.33, -0.71, 34.04], [-6.2, 2.69, 33.84], [-4.47, 3.84, 33.66], [-7.81, -0.69, 33.04], [-9.73, 2.67, 33.03], [-6.07, 0.82, 32.93], [-7.71, 3.74, 32.88], [-3.31, 2.05, 30.92], [-1.63, -0.85, 30.83], [-5.35, 1.01, 30.78], [-7.0, 4.41, 30.75], [-5.28, -1.2, 30.26], [-1.81, 1.02, 29.94], [-8.61, 0.92, 29.75], [-6.64, 2.48, 29.64], [-2.32, 0.84, 27.93], [-4.16, -0.8, 28.03], [-6.23, 2.68, 27.61], [-4.54, 3.88, 27.33], [-7.79, -0.46, 27.29], [-9.81, 2.65, 26.8], [-5.97, 0.74, 26.93], [-7.82, 3.74, 26.82]], "relaxed_positions_A": [[-4.27, 3.65, 6.93], [-10.68, -2.7, 7.37], [-12.19, -0.29, 7.25], [-2.4, 0.16, 7.68], [-8.91, -3.73, 8.07], [-7.26, -0.68, 8.07], [-2.13, 2.5, 8.15], [-10.8, -0.97, 8.19], [-10.32, -5.12, 8.05], [-4.23, 2.03, 9.01], [-8.96, -2.15, 9.12], [-12.6, -2.12, 9.15], [-10.91, -0.54, 10.14], [-7.31, -0.35, 10.32], [-1.83, 2.01, 10.36], [-9.42, -4.22, 11.0], [-12.61, -1.61, 11.05], [-3.96, 1.57, 11.19], [-9.13, -1.89, 11.33], [-10.77, -5.43, 11.41], [-3.67, 3.91, 11.48], [-11.23, -2.35, 12.08], [-5.74, 0.07, 12.14], [-2.19, 0.2, 12.31], [-10.89, -4.96, 13.33], [-4.0, 1.88, 13.51], [-8.81, -2.41, 13.57], [-2.74, 4.76, 14.2], [-2.3, 0.69, 14.23], [-10.93, -2.85, 14.36], [-5.78, 0.37, 14.46], [-4.11, 3.54, 14.59], [-10.62, -0.53, 14.62], [-7.89, -0.08, 15.26], [-2.4, 2.35, 15.31], [-9.15, -4.24, 15.49], [-4.21, 4.03, 16.51], [-10.96, -2.56, 16.69], [-12.43, -0.14, 16.74], [-2.74, 0.32, 17.38], [-9.26, -3.75, 17.41], [-7.59, -0.58, 17.54], [-2.44, 2.64, 17.64], [-11.07, -0.9, 17.77], [-10.62, -4.97, 17.8], [-4.55, 2.2, 18.44], [-9.36, -2.1, 18.49], [-12.77, -1.97, 18.67], [-11.17, -0.41, 19.69], [-7.61, -0.27, 19.88], [-2.11, 2.14, 19.94], [-9.71, -4.13, 20.58], [-12.89, -1.48, 20.6], [-4.23, 1.68, 20.68], [-9.42, -1.78, 20.81], [-0.77, 1.37, 21.0], [-3.94, 4.03, 20.99], [-11.55, -2.22, 21.67], [-6.05, 0.16, 21.72], [-2.46, 0.34, 21.88], [-11.12, -4.84, 22.94], [-4.25, 2.0, 22.92], [-9.11, -2.24, 23.01], [-3.03, 4.89, 24.02], [-2.57, 0.79, 23.83], [-11.17, -2.69, 23.99], [-6.11, 0.5, 24.05], [-4.44, 3.55, 23.99], [-10.95, -0.39, 24.24], [-1.26, 0.02, 24.88], [-2.74, 2.42, 24.86], [-9.12, -3.84, 25.07], [-7.61, -3.06, 6.93], [-7.34, 4.02, 7.37], [-5.23, -0.29, 7.25], [-9.36, 0.16, 7.68], [-5.57, 2.98, 8.07], [-3.92, 6.04, 8.07], [-9.09, 2.5, 8.15], [-3.84, -0.97, 8.19], [-6.98, 1.6, 8.05], [-7.57, -4.68, 9.01], [-5.62, 4.57, 9.12], [-5.64, -2.12, 9.15], [-3.95, -0.54, 10.14], [-3.97, 6.36, 10.32], [-8.79, 2.01, 10.36], [-6.08, 2.49, 11.0], [-5.65, -1.61, 11.05], [-10.92, 1.57, 11.19], [-5.79, 4.82, 11.33], [-7.43, 1.28, 11.41], [-7.01, -2.8, 11.48], [-4.28, -2.35, 12.08], [-12.7, 0.07, 12.14], [-9.15, 0.2, 12.31], [-7.55, 1.76, 13.33], [-10.96, 1.88, 13.51], [-5.47, 4.31, 13.57], [-6.08, -1.96, 14.2], [-9.26, 0.69, 14.23], [-7.59, 3.86, 14.36], [-12.74, 0.37, 14.46], [-7.45, -3.17, 14.59], [-3.66, -0.53, 14.62], [-0.93, -0.08, 15.26], [-9.36, 2.35, 15.31], [-5.81, 2.47, 15.49], [-7.55, -2.68, 16.51], [-4.0, -2.56, 16.69], [-5.47, -0.14, 16.74], [-9.7, 0.32, 17.38], [-5.92, 2.96, 17.41], [-4.25, 6.14, 17.54], [-9.4, 2.64, 17.64], [-4.11, -0.9, 17.77], [-7.28, 1.74, 17.8], [-7.89, -4.52, 18.44], [-6.02, 4.62, 18.49], [-5.81, -1.97, 18.67], [-4.21, -0.41, 19.69], [-0.66, -0.27, 19.88], [-9.07, 2.16, 19.93], [-6.37, 2.59, 20.58], [-5.92, -1.47, 20.6], [-11.19, 1.68, 20.68], [-6.07, 4.95, 20.81], [-7.73, 1.38, 20.98], [-7.27, -2.69, 21.03], [-4.58, -2.2, 21.68], [-13.02, 0.15, 21.72], [-9.43, 0.33, 21.85], [-7.82, 1.9, 22.9], [-7.69, -4.76, 22.92], [-5.72, 4.53, 23.02], [-6.36, -1.85, 24.07], [-9.53, 0.77, 23.8], [-4.2, -2.72, 23.97], [-13.05, 0.48, 24.04], [-7.79, -3.17, 23.96], [-3.98, -0.36, 24.29], [-8.19, -0.02, 24.76], [-9.74, 2.4, 24.82], [-5.89, 2.77, 24.89], [-8.53, -1.3, 43.53], [-6.77, -4.15, 43.57], [-10.32, -2.4, 42.73], [-11.96, 1.25, 42.75], [-10.4, -4.58, 43.03], [-7.0, -2.33, 42.64], [-3.66, 4.28, 42.34], [-11.9, -0.91, 42.14], [-7.41, -2.57, 40.58], [-9.5, -4.06, 40.57], [-11.37, -0.64, 40.14], [-9.65, 0.5, 39.95], [-2.64, 2.69, 39.43], [-4.6, 6.07, 39.39], [-11.2, -2.53, 39.27], [-12.87, 0.43, 39.22], [-8.46, -1.25, 37.26], [-6.82, -4.17, 37.22], [-10.49, -2.32, 37.12], [-12.18, 1.03, 37.11], [-10.38, -4.52, 36.49], [-6.96, -2.3, 36.31], [-3.55, 4.37, 36.11], [-11.8, -0.89, 35.95], [-7.42, -2.56, 34.3], [-9.46, -4.03, 34.15], [-11.34, -0.62, 33.95], [-9.61, 0.52, 33.77], [-2.64, 2.71, 33.15], [-4.57, 6.07, 33.13], [-11.2, -2.5, 33.04], [-12.84, 0.42, 32.99], [-8.46, -1.28, 31.02], [-6.78, -4.2, 30.94], [-10.46, -2.34, 30.89], [-12.15, 1.05, 30.86], [-10.4, -4.53, 30.29], [-6.97, -2.33, 30.05], [-3.59, 4.28, 29.72], [-11.86, -0.94, 29.8], [-7.48, -2.55, 28.02], [-9.42, -4.1, 27.98], [-11.41, -0.67, 27.8], [-9.73, 0.52, 27.57], [-2.6, 2.83, 27.01], [-1.08, -0.63, 26.87], [-11.13, -2.5, 26.91], [-12.94, 0.34, 26.94], [-3.38, 2.05, 43.53], [-1.62, -0.79, 43.57], [-5.17, 0.96, 42.73], [-6.81, 4.61, 42.75], [-5.25, -1.22, 43.03], [-1.85, 1.03, 42.64], [-8.81, 0.93, 42.34], [-6.75, 2.45, 42.14], [-2.26, 0.78, 40.58], [-4.35, -0.7, 40.57], [-6.22, 2.72, 40.14], [-4.5, 3.86, 39.95], [-7.79, -0.66, 39.43], [-9.75, 2.71, 39.39], [-6.05, 0.83, 39.27], [-7.72, 3.79, 39.22], [-3.31, 2.1, 37.26], [-1.67, -0.82, 37.22], [-5.34, 1.03, 37.12], [-7.03, 4.39, 37.11], [-5.23, -1.16, 36.49], [-1.81, 1.06, 36.31], [-8.7, 1.01, 36.11], [-6.65, 2.47, 35.95], [-2.27, 0.79, 34.3], [-4.31, -0.67, 34.15], [-6.19, 2.73, 33.95], [-4.46, 3.88, 33.77], [-7.79, -0.65, 33.15], [-9.72, 2.71, 33.13], [-6.05, 0.86, 33.04], [-7.69, 3.78, 32.99], [-3.32, 2.11, 31.02], [-1.63, -0.81, 30.94], [-5.33, 1.03, 30.88], [-6.99, 4.44, 30.86], [-5.27, -1.18, 30.34], [-1.82, 1.06, 30.05], [-8.62, 0.98, 29.85], [-6.61, 2.51, 29.72], [-2.33, 0.86, 28.04], [-4.18, -0.79, 28.09], [-6.23, 2.71, 27.68], [-4.53, 3.92, 27.36], [-7.78, -0.45, 27.33], [-9.82, 2.66, 26.93], [-5.96, 0.76, 27.01], [-7.84, 3.75, 26.91]], "largest_force_eV_per_A": 0.05}, "run_times": ["structure search with the learned potential PET-MAD and D3 (240 atoms): 480 s on 16 vCPUs (AMD EPYC).", "r²SCAN+rVV10 potentials and edges of a bulk crystal in our DFT code (12 atoms): 5 s on 16 vCPUs (AMD EPYC).", "HSE06 band edges of a bulk crystal in our DFT code (12 atoms): 31 s on 16 vCPUs (AMD EPYC).", "r²SCAN+rVV10 potentials and edges of a bulk crystal in our DFT code (16 atoms): 9 s on 16 vCPUs (AMD EPYC).", "HSE06 band edges of a bulk crystal in our DFT code (16 atoms): 15 s on 16 vCPUs (AMD EPYC).", "r²SCAN+rVV10 relaxation of a slab in our DFT code, 4 runs (144 to 240 atoms): 506 to 5,577 s each on 16 vCPUs (Intel Xeon).", "r²SCAN+rVV10 single point of a slab in our DFT code (240 atoms): 1,012 s on 60 vCPUs (Intel Xeon).", "r²SCAN+rVV10 single point of a slab in our DFT code (144 atoms): 212 s on 16 vCPUs (AMD EPYC).", "r²SCAN+rVV10 relaxation of a slab in our DFT code (96 atoms): 92 s on 16 vCPUs (Intel Xeon).", "r²SCAN+rVV10 single point of a slab in our DFT code (96 atoms): 76 s on 16 vCPUs (Intel Xeon)."]}